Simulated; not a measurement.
{"material": "Fd-3m Ge(100) on Fm-3m CsH(100)", "family": "junctions of semiconductors and insulators", "design": {"substrate": "CsH", "film": "Ge", "fit": 1}, "method": "One abrupt interface between two stoichiometric slabs in vacuum, at 0 K, with the film strained to the substrate. Indices are on the axes of each space group's standard setting. Each crystal was relaxed beforehand in r²SCAN+rVV10 in VASP. The learned potential PET-MAD ranked its faces and endings, and with D3 chose the arrangement, and but for magnetic metals and some other magnets set the film's thinning and inner displacements and each slab's far face, which DFT holds as they are. r²SCAN+rVV10 in our DFT code (PAW, 480 eV, dipole correction) relaxed up to 6 Å on each side of the interface, and the same atoms of each slab alone, for up to three pairs of endings. The values are those of the pair with the highest work of separation less the cost of its two cuts, which is the potential's less what the bare slabs gain in DFT. Band edges are those of the unstrained bulk crystals in HSE06, plus any spin–orbit shift from r²SCAN in VASP, lined up by the atoms' potentials in each slab's middle, and followed to the interface along any field there.", "check_against_measurements": {"summary": "The valence offsets were compared with published measurements on 103 pairs, whatever face was measured, and the conduction offsets on 40, many of them derived from measured gaps. They were 0.91 and 0.93 eV off (root mean square). Half of the valence offsets were within 0.38 eV, but 19 missed by over 1 eV, and the worst by 3.9 eV. Sorted afterwards, those with a face that is said to be made neutral by a partly filled plane, or with a warning of a field, did no better than predicting no change, and those with a gap of over 6 eV were about 1.2 eV off. The work and the dipole are unchecked. About a fifth of the library was added after this comparison: most of its magnets, ordered alloys and semimetals, every crystal of over 24 atoms, and those with Pr, Nd or a noble gas.", "properties": {"valence offset": {"bar": "missed, with a mean error in a change of 0.92 eV, against a bar of 0.35 and 1.76 for predicting no change", "least_change_taken_as_resolved": "0.95 eV"}, "conduction offset": {"bar": "missed, with a mean error in a change of 0.70 eV, against a bar of 0.35 and 1.42 for predicting no change", "least_change_taken_as_resolved": "0.95 eV"}}}, "known_limit": "Our DFT code often warns that a k-mesh, which is shifted off Γ, lacks the crystal's symmetry. For 107 bulk crystals with that warning, the HSE06 gaps were within 0.1 eV of VASP's. Its effect on the slabs is untested.", "warnings": ["Nothing tests how far the two crystals would react in time, or whether this interface could be grown. Other faces, endings or oxygen contents can give very different values."], "caution": "Some of these results are doubtful; see the notes after them.", "substrate": {"formula": "CsH", "space_group": "Fm-3m", "lattice_lengths_A": [6.315, 6.315, 6.315], "face": "(100)", "cells_in_the_ending": 1, "outer_planes_before_relaxing": "CsH, CsH at 3.2 Å", "on_the_relaxed_bare_face": "each element's outermost atom lies at a depth of 0.0 Å for Cs and 0.1 Å for H", "hse06_gap_eV": 3.22, "r2scan_rvv10_gap_without_spin_orbit_coupling_eV": 2.56, "spin_orbit_coupling_included": true, "bare_ionisation_energy_eV": 3.59, "bare_electron_affinity_eV": 0.37}, "film": {"formula": "Ge", "space_group": "Fd-3m", "lattice_lengths_A": [5.658, 5.658, 5.658], "face": "(100)", "cells_in_the_ending": 1, "outer_planes_before_relaxing": "Ge, Ge at 1.4 Å, Ge at 2.8 Å", "note": "The lattice lengths are the unstrained crystal's, and the bare levels the strained film's.", "hse06_gap_eV": 0.67, "r2scan_rvv10_gap_without_spin_orbit_coupling_eV": 0.44, "spin_orbit_coupling_included": true, "bare_ionisation_energy_eV": 4.46, "bare_electron_affinity_eV": 3.79}, "fit": "5 cells of Ge(100) on 4 of CsH(100), with [031] along [011], in 79.8 Å² and 138 atoms; the film is strained by −0.2% and −0.2% in the plane and +0.2% along its normal", "values": {"valence_offset_eV": 1.95, "conduction_offset_eV": -0.6, "work_of_separation_J_per_m2": 0.97, "shortest_distance_across_A": 1.58, "interface_dipole_eV": 2.82, "alignment": "straddling (type I), with the lower conduction edge in Ge and the higher valence edge in Ge"}, "standard_errors": {}, "definitions": {"valence_offset_eV": "The film's valence edge less the substrate's.", "conduction_offset_eV": "The film's conduction edge less the substrate's.", "work_of_separation_J_per_m2": "The energy to part the interface into two relaxed slabs, with the film still strained.", "shortest_distance_across_A": "The shortest distance between an atom of the substrate and one of the film.", "interface_dipole_eV": "How far joining raises the film's levels against the substrate's, from where a common vacuum level puts them."}, "search": ["the learned potential PET-MAD, with D3's dispersion, relaxed 32 placings, and has a work of separation of 1.06 J/m² for this one", "CsH ends, before relaxing and in one cell of its face, in CsH, CsH at 3.2 Å", "Ge ends, before relaxing and in one cell of its face, in Ge, Ge at 1.4 Å, Ge at 2.8 Å", "the far face of Ge, away from the interface, is capped with hydrogen, which the count of atoms includes"], "other_endings": [], "bonding": "shortest distance across 1.58 Å (Ge–H, the film's atom first); contacts within 1.17 times their covalent radii and 0.7 Å of both atoms' shortest: Ge–H 2.5 per nm² at 1.58–1.59 Å, Ge–Cs 13.8 per nm² at 3.49–4.16 Å", "structure": {"cell_A": [[8.93, 0.0, 0.0], [0.0, 8.93, 0.0], [0.0, 0.0, 56.0]], "symbols": "Cs H Cs H Cs H Cs H Cs H Cs H Cs H Cs H Cs H Cs H Cs H Cs H Cs H Cs H Cs H Cs H Cs H Cs H Cs H Cs H Cs H Cs H Cs H Cs H Ge Ge Ge Ge Ge Ge Ge Ge Ge Ge Ge Ge Ge Ge Ge Ge H H Ge Ge Ge Ge Ge Ge Ge Ge Ge Ge Ge Ge Ge Ge Ge Ge H H Ge Ge Ge Ge Ge Ge Ge Ge Ge Ge Ge Ge Ge Ge Ge Ge H H Ge Ge Ge Ge Ge Ge Ge Ge Ge Ge Ge Ge Ge Ge Ge Ge H H Ge Ge Ge Ge Ge Ge Ge Ge Ge Ge Ge Ge Ge Ge Ge Ge H H", "substrate_atoms": 48, "positions_from_the_learned_potential_A": [[2.23, 2.23, 7.49], [8.93, 4.46, 7.56], [0.01, 0.01, 10.65], [2.22, 2.23, 10.63], [2.23, 2.23, 13.81], [0.0, 0.0, 13.81], [0.0, 0.0, 16.97], [2.23, 2.23, 16.97], [2.5, 2.22, 20.37], [0.03, 0.08, 20.32], [0.02, 7.85, 23.32], [1.81, 1.96, 25.11], [2.23, 6.7, 7.49], [8.93, 8.92, 7.56], [0.01, 4.47, 10.65], [2.22, 6.7, 10.63], [2.23, 6.7, 13.81], [-0.0, 4.47, 13.81], [-0.0, 4.47, 16.97], [2.23, 6.7, 16.97], [2.21, 6.79, 19.9], [0.13, 4.51, 20.74], [7.72, 3.71, 23.84], [3.44, 7.13, 25.15], [6.7, 2.23, 7.49], [4.46, 4.46, 7.56], [4.48, 0.01, 10.65], [6.69, 2.23, 10.63], [6.7, 2.23, 13.81], [4.47, -0.0, 13.81], [4.47, -0.0, 16.97], [6.7, 2.23, 16.97], [6.62, 2.27, 20.1], [4.43, 8.83, 19.98], [4.85, 0.4, 24.38], [5.02, 2.52, 22.47], [6.7, 6.7, 7.49], [4.46, 8.92, 7.56], [4.48, 4.47, 10.65], [6.69, 6.7, 10.63], [6.7, 6.7, 13.81], [4.47, 4.47, 13.81], [4.47, 4.47, 16.97], [6.7, 6.7, 16.97], [6.61, 6.71, 20.17], [4.31, 4.67, 19.99], [3.75, 4.93, 23.25], [6.3, 6.56, 23.15], [7.28, 4.69, 47.55], [6.38, 6.46, 46.17], [4.59, 5.57, 44.76], [5.48, 3.79, 43.34], [7.27, 4.68, 41.92], [8.16, 2.89, 40.5], [6.38, 2.0, 39.08], [5.48, 3.79, 37.66], [7.27, 4.68, 36.25], [6.38, 6.47, 34.83], [4.59, 5.57, 33.41], [5.48, 3.79, 31.99], [7.23, 4.77, 30.57], [6.41, 6.52, 29.02], [4.58, 5.44, 27.71], [5.05, 3.55, 26.29], [6.23, 4.16, 48.51], [8.36, 5.23, 48.48], [0.14, 1.11, 47.55], [8.16, 2.89, 46.17], [6.38, 2.0, 44.76], [7.27, 0.22, 43.34], [0.12, 1.11, 41.92], [1.02, 8.25, 40.5], [8.16, 7.36, 39.08], [7.27, 0.22, 37.66], [0.12, 1.11, 36.25], [8.16, 2.89, 34.83], [6.38, 2.0, 33.41], [7.27, 0.22, 31.99], [0.1, 1.17, 30.59], [8.15, 3.01, 29.19], [6.47, 2.1, 27.65], [7.87, 0.57, 26.21], [8.02, 0.59, 48.51], [1.22, 1.65, 48.48], [3.71, 2.9, 47.55], [2.8, 4.68, 46.17], [1.02, 3.79, 44.76], [1.91, 2.0, 43.34], [3.7, 2.89, 41.92], [4.59, 1.11, 40.5], [2.8, 0.22, 39.08], [1.91, 2.0, 37.66], [3.7, 2.89, 36.25], [2.8, 4.68, 34.83], [1.02, 3.79, 33.41], [1.91, 2.0, 31.99], [3.74, 2.8, 30.57], [2.83, 4.58, 29.21], [1.0, 3.86, 27.73], [1.21, 1.68, 26.54], [2.66, 2.37, 48.51], [4.79, 3.44, 48.48], [5.5, 8.26, 47.55], [4.59, 1.11, 46.17], [2.8, 0.21, 44.76], [3.7, 7.36, 43.34], [5.48, 8.25, 41.92], [6.38, 6.47, 40.5], [4.59, 5.57, 39.08], [3.7, 7.36, 37.66], [5.48, 8.25, 36.25], [4.59, 1.11, 34.83], [2.8, 0.22, 33.41], [3.7, 7.36, 31.99], [5.49, 8.24, 30.53], [4.64, 1.07, 29.04], [2.72, 0.15, 27.75], [2.89, 6.89, 26.6], [4.44, 7.73, 48.51], [6.57, 8.8, 48.48], [1.93, 6.47, 47.55], [1.02, 8.25, 46.17], [8.16, 7.36, 44.76], [0.13, 5.57, 43.34], [1.91, 6.47, 41.92], [2.8, 4.68, 40.5], [1.02, 3.79, 39.08], [0.12, 5.57, 37.66], [1.91, 6.47, 36.25], [1.02, 8.25, 34.83], [8.16, 7.36, 33.41], [0.12, 5.57, 31.99], [1.93, 6.42, 30.6], [1.01, 8.25, 29.27], [8.3, 7.45, 27.63], [0.65, 5.8, 26.2], [0.87, 5.94, 48.51], [3.0, 7.01, 48.48]], "relaxed_positions_A": [[2.23, 2.23, 7.49], [8.93, 4.46, 7.56], [0.01, 0.01, 10.65], [2.22, 2.23, 10.63], [2.23, 2.23, 13.81], [0.0, 0.0, 13.81], [0.0, 0.0, 16.97], [2.23, 2.23, 16.97], [2.49, 2.21, 20.42], [0.03, 0.02, 20.3], [0.0, 7.77, 23.31], [1.79, 1.97, 25.02], [2.23, 6.7, 7.49], [8.93, 8.92, 7.56], [0.01, 4.47, 10.65], [2.22, 6.7, 10.63], [2.23, 6.7, 13.81], [0.0, 4.47, 13.81], [0.0, 4.47, 16.97], [2.23, 6.7, 16.97], [2.22, 6.78, 19.91], [0.16, 4.54, 20.87], [7.6, 3.72, 23.97], [3.34, 7.15, 25.06], [6.7, 2.23, 7.49], [4.46, 4.46, 7.56], [4.48, 0.01, 10.65], [6.69, 2.23, 10.63], [6.7, 2.23, 13.81], [4.47, 0.0, 13.81], [4.47, 0.0, 16.97], [6.7, 2.23, 16.97], [6.64, 2.24, 20.14], [4.44, 8.85, 19.98], [4.87, 0.33, 24.35], [5.07, 2.54, 22.52], [6.7, 6.7, 7.49], [4.46, 8.92, 7.56], [4.48, 4.47, 10.65], [6.69, 6.7, 10.63], [6.7, 6.7, 13.81], [4.47, 4.47, 13.81], [4.47, 4.47, 16.97], [6.7, 6.7, 16.97], [6.58, 6.65, 20.21], [4.3, 4.61, 19.97], [3.6, 4.84, 23.32], [6.21, 6.49, 23.17], [7.34, 4.72, 47.5], [6.43, 6.5, 46.12], [4.64, 5.61, 44.71], [5.54, 3.83, 43.29], [7.32, 4.72, 41.87], [8.21, 2.93, 40.45], [6.43, 2.04, 39.03], [5.53, 3.83, 37.61], [7.32, 4.72, 36.2], [6.43, 6.51, 34.78], [4.64, 5.61, 33.36], [5.53, 3.83, 31.94], [7.28, 4.81, 30.53], [6.45, 6.55, 28.99], [4.62, 5.51, 27.67], [4.86, 3.4, 26.49], [6.28, 4.2, 48.46], [8.41, 5.26, 48.42], [0.19, 1.15, 47.5], [8.21, 2.93, 46.12], [6.43, 2.04, 44.71], [7.32, 0.25, 43.29], [0.18, 1.15, 41.87], [1.07, 8.29, 40.45], [8.21, 7.4, 39.03], [7.32, 0.25, 37.61], [0.18, 1.15, 36.2], [8.21, 2.93, 34.78], [6.43, 2.04, 33.36], [7.32, 0.25, 31.94], [0.16, 1.19, 30.55], [8.19, 3.03, 29.18], [6.56, 2.07, 27.65], [7.9, 0.56, 26.17], [8.07, 0.63, 48.46], [1.27, 1.69, 48.42], [3.76, 2.94, 47.5], [2.86, 4.72, 46.12], [1.07, 3.83, 44.71], [1.96, 2.04, 43.29], [3.75, 2.93, 41.87], [4.64, 1.15, 40.45], [2.86, 0.25, 39.03], [1.96, 2.04, 37.61], [3.75, 2.93, 36.2], [2.86, 4.72, 34.78], [1.07, 3.83, 33.36], [1.96, 2.04, 31.94], [3.79, 2.85, 30.53], [2.84, 4.6, 29.17], [1.02, 3.86, 27.71], [1.23, 1.71, 26.48], [2.71, 2.41, 48.46], [4.84, 3.48, 48.42], [5.55, 8.3, 47.5], [4.64, 1.15, 46.12], [2.86, 0.25, 44.71], [3.75, 7.4, 43.29], [5.53, 8.29, 41.87], [6.43, 6.51, 40.45], [4.64, 5.61, 39.03], [3.75, 7.4, 37.61], [5.53, 8.29, 36.2], [4.64, 1.15, 34.78], [2.86, 0.25, 33.36], [3.75, 7.4, 31.94], [5.55, 8.28, 30.48], [4.64, 1.12, 28.99], [2.73, 0.17, 27.69], [2.89, 6.9, 26.55], [4.5, 7.77, 48.46], [6.62, 8.84, 48.42], [1.98, 6.51, 47.5], [1.07, 8.29, 46.12], [8.21, 7.4, 44.71], [0.18, 5.61, 43.29], [1.96, 6.51, 41.87], [2.86, 4.72, 40.45], [1.07, 3.83, 39.03], [0.18, 5.61, 37.61], [1.96, 6.51, 36.2], [1.07, 8.29, 34.78], [8.21, 7.4, 33.36], [0.18, 5.61, 31.94], [1.97, 6.47, 30.54], [1.02, 8.28, 29.22], [8.32, 7.46, 27.6], [0.65, 5.79, 26.2], [0.92, 5.98, 48.46], [3.05, 7.05, 48.42]], "largest_force_eV_per_A": 0.022}, "notes_on_the_results": {"warnings": ["The joined cell has rearranged, moving an atom of H in CsH by 2.1 Å, and another search could end elsewhere.", "Alone, the slab of Ge has rearranged, moving an atom of Ge by 1.2 Å. Its bare levels are that slab's, and the work is measured against it."]}, "run_times": ["structure search with the learned potential PET-MAD and D3 (138 atoms): 280 s on 16 vCPUs (AMD EPYC).", "r²SCAN+rVV10 potentials and edges of a bulk crystal in our DFT code, 2 runs (2 atoms): 3 s each on 16 vCPUs (AMD EPYC).", "HSE06 band edges of a bulk crystal in our DFT code, 2 runs (2 atoms): 4 s each on 16 vCPUs (AMD EPYC).", "r²SCAN+rVV10 relaxation of a slab in our DFT code, 3 runs (48 to 138 atoms): 14 to 207 s each on 16 vCPUs (AMD EPYC, Intel Xeon).", "r²SCAN+rVV10 single point of a slab in our DFT code (138 atoms): 185 s on 60 vCPUs (Intel Xeon).", "r²SCAN+rVV10 single point of a slab in our DFT code, 2 runs (48 to 90 atoms): 33 to 142 s each on 16 vCPUs (AMD EPYC)."]}